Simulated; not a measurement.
{"title": "Ordered monolayers of R–SH (R = 11-hydroxyundecyl) on bare Pt(111)", "method": "Plane-wave PAW DFT in VASP 6.6.1, at 0 K with no vibrations. rev-vdW-DF2 relaxed the structures, and r²SCAN+rVV10, optB88-vdW and BEEF-vdW are single points on those. The three vdW-DFs use VASP's recommended PAW datasets at 500 eV, and r²SCAN+rVV10 harder ones at 600 eV. The single points have real-space projectors, a dipole correction and on a metal a finer mesh of k-points than the relaxations. Smearing is Gaussian, of 0.15 eV on a metal and otherwise 0.03, and energies are extrapolated to none. At each density, rigid molecules with extended chains were packed from random starts, the learned potential PET-MAD-S with D3 relaxed and varied the best of those, and DFT relaxed the lowest few. The free molecule is the lowest of up to four conformers, with its chain extended.", "known_errors": "This kind of calculation missed our marks against measured monolayers, each of which was compared at its measured density, or else at the one with the lowest energy per molecule. For 33 layers the change of work function was off by 0.5 to 0.6 eV (69 to 87%, by the functional), mostly too negative, which is about as poor as guessing one value. Only 8 of those were measured from a clean face, and there rev-vdW-DF2 was off by 0.4 eV (56%). The tilts of 22 were off by 23° (109%), mostly too large. The thicknesses of 13 were off by 18%, and the densities of 18 by 19%, both mostly too small. The energies are unchecked. A second, harder search of 55 random layers found a packing over 0.1 eV lower for 3 of them, by up to 0.3 eV (16%). It moved their changes of work function, which depend strongly on the packing, by about 0.14 eV (12%) on average, and by up to 1.6 eV. Finer k-points moved 16 layers' energies by at most 0.02 eV (0.3% on average). The layer is a perfect crystal with at most three molecules in its cell, on a flat face. So small a cell can space the heads unevenly, which overstates a layer's crowding. A real layer has disordered chains, domains and pinholes, and may rebuild the face, as thiolates do on Cu, Ag and Au by binding adatoms. The search started from the stated form of the head, with acidic protons free to move, so another form may be lower. No barrier to forming the layer, or to its falling apart, was calculated. The energies leave out the entropy that a gas loses on binding, and any solvent, so they don't by themselves say which density forms. ", "face": {"name": "bare Pt(111)", "made": "The slab was cut from the bulk crystal, with 4 atomic layers. The lowest 2 are held at the bulk's places. It keeps the lattice constants of r²SCAN+rVV10, and was relaxed again in each layer's own cell."}, "molecule": {"formula": "C₁₁H₂₄OS", "smiles": "SCCCCCCCCCCCO", "R": "11-hydroxyundecyl"}, "equation": "R–SH → RS* + ½ H₂", "notation": "* marks what is on the face, and a negative energy is downhill from the clean face and the gas. A tilt is from the face's normal, and the thickness runs from the clean face's highest atom to each molecule's highest, both other than H, and is averaged over the cell's molecules. The change of work function is that of the vacuum level over the face, against that under the slab.", "layers": [{"molecules_per_nm²": 5.0, "area_per_molecule_Å²": 20.0, "molecules_in_the_cell": 1, "k_points": "10×10", "energy_of_the_equation_per_molecule_eV": {"rev-vdW-DF2": -2.35, "r²SCAN+rVV10": -2.53, "optB88-vdW": -2.66, "BEEF-vdW": -1.62}, "energy_per_area_in_rev-vdW-DF2_eV_per_nm²": -11.7, "change_of_work_function_eV": {"rev-vdW-DF2": -2.08, "r²SCAN+rVV10": -2.07, "optB88-vdW": -2.03, "BEEF-vdW": -1.88}, "work_function_of_the_clean_slab_eV": {"rev-vdW-DF2": 5.98, "r²SCAN+rVV10": 5.84, "optB88-vdW": 5.99, "BEEF-vdW": 5.92}, "tilt_of_each_tail_degrees": [33], "thickness_Å": 14.9, "gauche_bonds_within_the_cell's_tails": 0, "each_molecule's_bonds_to_the_face_Å": ["S–Pt 2.32, S–Pt 2.33"], "packings_relaxed_with_the_potential": 51, "DFT's_other_packings_above_it_eV_per_molecule": [0.0, 0.0]}, {"molecules_per_nm²": 4.28, "area_per_molecule_Å²": 23.4, "molecules_in_the_cell": 2, "k_points": "4×9", "energy_of_the_equation_per_molecule_eV": {"rev-vdW-DF2": -2.52, "r²SCAN+rVV10": -2.69, "optB88-vdW": -2.81, "BEEF-vdW": -1.88}, "energy_per_area_in_rev-vdW-DF2_eV_per_nm²": -10.8, "change_of_work_function_eV": {"rev-vdW-DF2": -2.23, "r²SCAN+rVV10": -2.22, "optB88-vdW": -2.19, "BEEF-vdW": -2.06}, "work_function_of_the_clean_slab_eV": {"rev-vdW-DF2": 5.99, "r²SCAN+rVV10": 5.84, "optB88-vdW": 6.0, "BEEF-vdW": 5.92}, "tilt_of_each_tail_degrees": [41, 40], "thickness_Å": 13.3, "gauche_bonds_within_the_cell's_tails": 0, "each_molecule's_bonds_to_the_face_Å": ["S–Pt 2.31, S–Pt 2.31", "S–Pt 2.32, S–Pt 2.33, S–Pt 2.90"], "packings_relaxed_with_the_potential": 80, "DFT's_other_packings_above_it_eV_per_molecule": [0.0, 0.16]}, {"molecules_per_nm²": 3.75, "area_per_molecule_Å²": 26.7, "molecules_in_the_cell": 1, "k_points": "9×9", "energy_of_the_equation_per_molecule_eV": {"rev-vdW-DF2": -2.56, "r²SCAN+rVV10": -2.74, "optB88-vdW": -2.84, "BEEF-vdW": -1.93}, "energy_per_area_in_rev-vdW-DF2_eV_per_nm²": -9.6, "change_of_work_function_eV": {"rev-vdW-DF2": -2.23, "r²SCAN+rVV10": -2.23, "optB88-vdW": -2.2, "BEEF-vdW": -2.06}, "work_function_of_the_clean_slab_eV": {"rev-vdW-DF2": 5.97, "r²SCAN+rVV10": 5.83, "optB88-vdW": 5.98, "BEEF-vdW": 5.91}, "tilt_of_each_tail_degrees": [48], "thickness_Å": 12.1, "gauche_bonds_within_the_cell's_tails": 0, "each_molecule's_bonds_to_the_face_Å": ["S–Pt 2.32, S–Pt 2.32, S–Pt 2.91"], "packings_relaxed_with_the_potential": 63, "DFT's_other_packings_above_it_eV_per_molecule": [0.0, 0.06]}], "between_the_densities": {"molecules_per_nm²_with_the_lowest_energy_per_molecule": {"rev-vdW-DF2": 3.75, "r²SCAN+rVV10": 3.75, "optB88-vdW": 3.75, "BEEF-vdW": 3.75}, "one_density_is_within_0.05_eV_of_the_lowest_in_every_method": true, "energy_of_each_added_molecule_eV": {"from 3.75 to 4.28 per nm²": {"rev-vdW-DF2": -2.2, "r²SCAN+rVV10": -2.3, "optB88-vdW": -2.6, "BEEF-vdW": -1.5}, "from 4.28 to 5.00 per nm²": {"rev-vdW-DF2": -1.3, "r²SCAN+rVV10": -1.6, "optB88-vdW": -1.8, "BEEF-vdW": 0.0}}, "note": "An added molecule's energy is a small difference between two layers, which magnifies their errors several times."}, "structure_of_one_layer": {"molecules_per_nm²": 5.0, "cell_Å": [[-4.163, 2.404, 0.0], [0.0, -4.807, 0.0], [0.0, 0.0, 42.0]], "atoms_Å": ["Pt -1.39 -0.80 1.00 held", "Pt 0.00 -1.60 3.27 held", "Pt -2.78 -0.05 5.57", "Pt -1.59 -0.88 7.98", "Pt -2.78 1.60 1.00 held", "Pt -1.39 0.80 3.27 held", "Pt -4.21 2.43 5.57", "Pt -2.92 -3.30 7.74", "Pt 0.00 -3.21 1.00 held", "Pt -2.78 -1.60 3.27 held", "Pt -1.40 -2.41 5.54", "Pt -4.32 -0.94 7.98", "S -0.66 -1.98 9.80", "C -1.92 -2.83 10.85", "C -1.31 -3.18 12.20", "C -2.26 -4.05 13.02", "C -1.72 -4.43 14.40", "C -2.66 -5.34 15.18", "C -2.14 -5.74 16.56", "C -3.08 -6.66 17.32", "C -2.56 -7.07 18.70", "C -3.50 -8.00 19.45", "C -2.97 -8.43 20.82", "C -3.92 -9.36 21.55", "O -3.23 -9.86 22.71", "H -2.78 -2.14 10.94", "H -2.26 -3.73 10.31", "H -1.06 -2.26 12.76", "H -0.37 -3.73 12.04", "H -3.23 -3.53 13.14", "H -2.49 -4.97 12.45", "H -0.74 -4.93 14.28", "H -1.53 -3.51 14.99", "H -2.85 -6.26 14.58", "H -3.65 -4.85 15.29", "H -1.95 -4.83 17.16", "H -1.16 -6.24 16.45", "H -3.27 -7.57 16.72", "H -4.07 -6.17 17.43", "H -1.58 -7.56 18.58", "H -2.37 -6.16 19.31", "H -3.69 -8.90 18.83", "H -4.49 -7.51 19.57", "H -2.77 -7.55 21.45", "H -2.01 -8.96 20.69", "H -4.20 -10.20 20.89", "H -4.84 -8.83 21.84", "H -3.87 -10.34 23.27"]}, "run_times": ["rev-vdW-DF2 relaxation of a molecule in VASP, with the learned potential PET-MAD-S choosing the steps, 4 runs (37 atoms): 345 to 493 s each on 32 vCPUs (AMD EPYC, Intel Xeon).", "single points of a molecule in VASP, in rev-vdW-DF2, optB88-vdW, BEEF-vdW (37 atoms): 361 s on 32 vCPUs (AMD EPYC).", "single points of a molecule in VASP, in r²SCAN+rVV10 (37 atoms): 386 s on 32 vCPUs (Intel Xeon).", "rev-vdW-DF2 relaxation of a molecule in VASP, with the learned potential PET-MAD-S choosing the steps (2 atoms): 160 s on 8 vCPUs (AMD EPYC).", "single points of a molecule in VASP, in rev-vdW-DF2, optB88-vdW, BEEF-vdW (2 atoms): 206 s on 8 vCPUs (AMD EPYC).", "single points of a molecule in VASP, in r²SCAN+rVV10 (2 atoms): 183 s on 8 vCPUs (AMD EPYC).", "search over packings with the learned potential PET-MAD-S and D3, 2 runs (48 to 52 atoms): 192 to 200 s each on 16 vCPUs (AMD EPYC).", "rev-vdW-DF2 relaxation in VASP, with the learned potential PET-MAD-S choosing the steps, 10 runs (12 to 48 atoms): 885 to 1,995 s each on 16 vCPUs (AMD EPYC, Intel Xeon).", "single points in VASP, in rev-vdW-DF2, optB88-vdW, BEEF-vdW, 5 runs (12 to 48 atoms): 1,531 to 2,132 s each on 16 vCPUs (AMD EPYC).", "single points in VASP, in r²SCAN+rVV10, 6 runs (12 to 100 atoms): 3,226 to 7,887 s each on 32 vCPUs (AMD EPYC).", "single points in VASP, in rev-vdW-DF2, with spin (48 atoms): 1,862 s on 16 vCPUs (AMD EPYC).", "search over packings with the learned potential PET-MAD-S and D3 (100 atoms): 713 s on 32 vCPUs (AMD EPYC).", "rev-vdW-DF2 relaxation in VASP, with the learned potential PET-MAD-S choosing the steps, 6 runs (52 to 100 atoms): 739 to 3,163 s each on 32 vCPUs (AMD EPYC, Intel Xeon).", "single points in VASP, in rev-vdW-DF2, optB88-vdW, BEEF-vdW, 3 runs (52 to 100 atoms): 1,942 to 3,478 s each on 32 vCPUs (AMD EPYC).", "single points in VASP, in rev-vdW-DF2, with spin, 2 runs (52 to 100 atoms): 1,093 to 1,341 s each on 32 vCPUs (AMD EPYC, Intel Xeon)."]}